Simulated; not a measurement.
{"series": "The Σ5 (001) twist boundary in CsCl type crystals", "what_changes": "the crystal", "about": "These values are gathered from the members' own records, and the series may have further members that aren't given here. A pair of members is compared in the methods that have both. The methods disagree on it if two put it in opposite orders, each by more than any stated margin, and it's otherwise too close to tell if one is within that margin. Signs are counted likewise. A percentage is null where the mean size is within the margin. Agreement between methods doesn't show that they're right.", "quantities": [{"quantity": "the boundary's energy, in J/m²", "methods_and_checks": [{"for": ["CoAl"], "about": "DFT at 0 K in the DFT code, on the lowest form that a search with potentials found, but for any that was set aside. The boundary has the crystal's own composition. The parted faces keep the boundary's repeat, with no larger reconstruction, and may keep part of the boundary. A larger repeat or a further search may find a weaker cut. Our energies of conducting compounds' boundaries have no lab check, as we found no usable measurement."}, {"for": ["IrAl", "NiAl", "RhAl", "RuAl"], "about": "DFT at 0 K in the DFT code, on the lowest form that a search with potentials found, but for any that was set aside. r²SCAN relaxed it, and PBEsol and RPBE are single points, scaled to their own bulk volumes. The boundary has the crystal's own composition. The parted faces keep the boundary's repeat, with no larger reconstruction, and may keep part of the boundary. A larger repeat or a further search may find a weaker cut. Our energies of conducting compounds' boundaries have no lab check, as we found no usable measurement."}], "members": [{"member": "CoAl"}, {"member": "IrAl", "note": "Few or none of the search's random starts led straight to this form, so a lower one may well exist.", "r²SCAN": 1.558, "PBEsol": 1.556, "RPBE": 1.317}, {"member": "NiAl", "r²SCAN": 1.198, "PBEsol": 1.129, "RPBE": 0.99}, {"member": "RhAl", "r²SCAN": 1.664, "PBEsol": 1.637, "RPBE": 1.4}, {"member": "RuAl", "note": "Few or none of the search's random starts led straight to this form, so a lower one may well exist. With all its atoms free, the cleaved cell's thin grains or its second boundary changed, and r²SCAN's work of separation was 3.81 J/m². So the half of it around that boundary was held, which can leave the work a few per cent high.", "r²SCAN": 1.661, "PBEsol": 1.704, "RPBE": 1.498}]}, {"quantity": "the work of separation, in J/m²", "methods_and_checks": [{"for": ["CoAl"], "about": "DFT at 0 K in the DFT code, on the lowest form that a search with potentials found, but for any that was set aside. The boundary has the crystal's own composition. The parted faces keep the boundary's repeat, with no larger reconstruction, and may keep part of the boundary. A larger repeat or a further search may find a weaker cut. Our energies of conducting compounds' boundaries have no lab check, as we found no usable measurement."}, {"for": ["IrAl", "NiAl", "RhAl", "RuAl"], "about": "DFT at 0 K in the DFT code, on the lowest form that a search with potentials found, but for any that was set aside. r²SCAN relaxed it, and PBEsol and RPBE are single points, scaled to their own bulk volumes. The boundary has the crystal's own composition. The parted faces keep the boundary's repeat, with no larger reconstruction, and may keep part of the boundary. A larger repeat or a further search may find a weaker cut. Our energies of conducting compounds' boundaries have no lab check, as we found no usable measurement."}], "members": [{"member": "CoAl"}, {"member": "IrAl", "note": "Few or none of the search's random starts led straight to this form, so a lower one may well exist.", "r²SCAN": 3.47, "PBEsol": 3.66, "RPBE": 2.94}, {"member": "NiAl", "r²SCAN": 3.83, "PBEsol": 3.95, "RPBE": 3.17}, {"member": "RhAl", "r²SCAN": 3.34, "PBEsol": 3.55, "RPBE": 2.8}, {"member": "RuAl", "note": "Few or none of the search's random starts led straight to this form, so a lower one may well exist. With all its atoms free, the cleaved cell's thin grains or its second boundary changed, and r²SCAN's work of separation was 3.81 J/m². So the half of it around that boundary was held, which can leave the work a few per cent high.", "r²SCAN": 3.8, "PBEsol": 4.08, "RPBE": 3.28}]}, {"quantity": "the excess volume, in Å³/Å²", "methods_and_checks": [{"for": ["CoAl"], "about": "DFT at 0 K in the DFT code, on the lowest form that a search with potentials found, but for any that was set aside. The boundary has the crystal's own composition. The parted faces keep the boundary's repeat, with no larger reconstruction, and may keep part of the boundary. A larger repeat or a further search may find a weaker cut. Our energies of conducting compounds' boundaries have no lab check, as we found no usable measurement."}, {"for": ["IrAl", "NiAl", "RhAl", "RuAl"], "about": "DFT at 0 K in the DFT code, on the lowest form that a search with potentials found, but for any that was set aside. r²SCAN relaxed it, and PBEsol and RPBE are single points, scaled to their own bulk volumes. The boundary has the crystal's own composition. The parted faces keep the boundary's repeat, with no larger reconstruction, and may keep part of the boundary. A larger repeat or a further search may find a weaker cut. Our energies of conducting compounds' boundaries have no lab check, as we found no usable measurement."}], "members": [{"member": "CoAl"}, {"member": "IrAl", "note": "Few or none of the search's random starts led straight to this form, so a lower one may well exist.", "r²SCAN": 0.62}, {"member": "NiAl", "r²SCAN": 0.28}, {"member": "RhAl", "r²SCAN": 0.51}, {"member": "RuAl", "note": "Few or none of the search's random starts led straight to this form, so a lower one may well exist. With all its atoms free, the cleaved cell's thin grains or its second boundary changed, and r²SCAN's work of separation was 3.81 J/m². So the half of it around that boundary was held, which can leave the work a few per cent high.", "r²SCAN": 0.3}]}]}